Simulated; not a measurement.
{"formula": "Ta3SiS6", "space_group": "P6_3/mcm", "property": "plasma frequency and Fermi velocity", "method": {"name": "r²SCAN", "program": "The DFT code and BoltzTraP2 26.3.1", "known_error": "In our tests on 28 metals, its plasma frequencies missed the measured ones by 13% in the median and were mostly too high, most of all in the magnets Fe and FeSn, at 1.7 and 2.6 times the measured."}, "notes": ["BoltzTraP2 interpolated the bands from 120 irreducible k-points. The sums over the Fermi surface are at 300 K, without spin–orbit coupling. The plasma frequency is Drude's, unscreened. All electrons are taken to have one mean free path λ, which isn't calculated. Correlations that make electrons heavier are left out."], "values": {"plasma_frequency_eV": 2.63, "rms_fermi_velocity_1e5_m_per_s": 4.45, "resistivity_times_mean_free_path_1e-16_ohm_m2": 32.4, "lowest_plasma_frequency_eV": 1.12, "highest_plasma_frequency_eV": 3.12, "resistivity_times_mean_free_path_along_best_axis_1e-16_ohm_m2": 23.3, "resistivity_times_mean_free_path_along_worst_axis_1e-16_ohm_m2": 155}, "structure": {"cell": {"a": 5.747, "c": 13.08}, "sites": [["Ta", "2a", 0, 0, 0.25], ["Ta", "4c", "1/3", "2/3", 0.25], ["Si", "2b", 0, 0, 0], ["S", "12k", 0.3322, 0, 0.1297]], "relaxed_in": "r²SCAN", "starting_structure": "a guess, made by putting other elements into another crystal's structure, and relaxing or resizing it with learned potentials"}, "ground_state": {"method": "r²SCAN", "program": "dft", "energy_above_hull_meV_per_atom": 84, "magnetic_order": "none"}, "notes_on_the_results": {"notes": ["The plasma frequency is 3.12 eV in the ab plane and 1.12 along c, with a root mean square of 2.63. On their own k-mesh, these sums have 0.25 states per eV and atom at the Fermi level.", "The resistivity times λ is 23.3 × 10⁻¹⁶ Ω m² in the ab plane and 155 along c, with a harmonic mean of 32.4."]}, "run_times": {"this_property": ["r²SCAN single point with band energies, 5 runs (20 atoms, 147 k-points): from 8 s (bands at 30 k-points) to 27 s (bands at 320 k-points) on 16 vCPUs (AMD EPYC), summing to 90 s.", "BoltzTraP2, band interpolation and Boltzmann transport, 3 runs (20 atoms, 7 bands): from 4 s (30 irreducible k-points) to 4 s (120 irreducible k-points) on 4 vCPUs (AMD EPYC), summing to 12 s.", "Together these used 25 vCPU-minutes."]}}